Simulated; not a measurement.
{"formula": "Na2PdH2F8", "space_group": "C2/m", "property": "effective masses", "method": {"name": "r²SCAN without spin–orbit coupling or phonons, as the bare bands' conductivity masses, averaged over each edge's carriers at 300 K", "program": "The DFT code and BoltzTraP2 26.3.1"}, "notes": ["A carrier's mass is the harmonic mean over directions.", "The distance to the next band is the least at one k-point, among the states within 0.1 eV of the edge.", "A density-of-states mass gives the effective density of states at 300 K, and can lie under the conductivity mass where a band isn't parabolic.", "Values are capped at 50 mₑ. A heavier mass is only rough, and the interpolation's noise can make it far too light.", "Coordinates of k are in the reciprocal axes of the conventional cell.", "The remaining notes are on the crystal's structure and ground state.", "In our tests on compounds of Rh, Ir, Pd, Pt or Au with oxygen or a halogen, the gap in r²SCAN was typically 30 to 50% narrower than HSE06's, which may itself be too wide."], "caution": "Some of these results are doubtful; see the notes after them.", "structure": {"cell": {"a": 7.388, "b": 8.058, "c": 5.391, "beta": 114.4}, "sites": [["Na", "4g", 0, 0.2667, 0], ["Pd", "2c", 0, 0, 0.5], ["H", "4i", 0.3573, 0, 0.2867], ["F", "4i", 0.1423, 0, 0.2709], ["F", "4i", 0.4681, 0, 0.2383], ["F", "8j", 0.1644, 0.169, 0.7357]], "relaxed_in": "r²SCAN", "starting_structure": "a guess, made by putting other elements into another crystal's structure, and relaxing or resizing it with learned potentials"}, "values": {"electron_mass_mₑ": 8.7, "electron_masses_by_direction_mₑ": {"along b": 6.8, "at 14° from the normal to the ab plane": 8.4, "at 14° from a": 13}, "electron_density_of_states_mass_mₑ": 7.7, "effective_density_of_conduction_states_at_300_K_per_cm3": 5.4e+20, "conduction_bottom_at": "zone-boundary point k = (1, 0, −0.5)", "distance_to_the_next_conduction_band_eV": 0.2, "hole_mass_mₑ": 34, "hole_masses_by_direction_mₑ": {"along b": 18, "at 22° from the normal to the ab plane": 37, "at 5° from [10−1]": "over 50"}, "hole_density_of_states_mass_mₑ": 34, "effective_density_of_valence_states_at_300_K_per_cm3": 4.9e+21, "valence_top_at": "zone-boundary point k = (0.5, 0.5, 0)", "distance_to_the_next_valence_band_eV": 0.03}, "ground_state": {"method": "r²SCAN", "program": "dft", "energy_above_hull_meV_per_atom": 0, "magnetic_order": "none"}, "notes_on_the_results": {"notes": ["The valence band comes within 0.02 eV of its top at the zone-boundary point k = (1, 0, −0.5) too.", "Holes, whose edge lies at the zone-boundary point k = (0.5, 0.5, 0): 18.0 mₑ along b, 36.8 at 22° from the normal to the ab plane and 200 at 5° from [10−1], with a harmonic mean of 34.3. Their band comes within 0.02 eV of that edge at the zone-boundary point k = (1, 0, −0.5), where the gap counts as direct. Their density-of-states mass, with all bands and valleys, is 33.8 mₑ. At the edge's own wavevector, the next band lies 0.21 eV lower. Among the states within 0.1 eV of the edge, that vertical distance falls to about 0.03 eV.", "The gap of these bands, 2.53 eV, is well under HSE06's with spin–orbit coupling, 4.32, so their edges may be other states than the real ones, or have other shapes."], "on_the_method": {"known_error": "We have no test on bands as narrow as its electrons' and holes', whose masses depend strongly on the functional, and whose real carriers often hop as small polarons."}}, "run_times": {"this_property": ["r²SCAN single point with band energies, 4 runs (13 atoms, 60 k-points): from 4 s (bands at 109 k-points) to 12 s (bands at 297 k-points) on 16 vCPUs, summing to 31 s.", "BoltzTraP2, band interpolation and Boltzmann transport (13 atoms, 5 bands, 374 irreducible k-points): 5 s on 4 vCPUs (AMD EPYC).", "Together these used 8.6 vCPU-minutes."]}}